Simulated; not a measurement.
{"series": "Single impacts of F at 25 eV on a free monolayer of h-BN, along the normal", "what_changes": "the aim", "about": "These values are gathered from the members' own records, and the series may have further members that aren't given here. A pair of members is compared in the methods that have both. The methods disagree on it if two put it in opposite orders, each by more than any stated margin, and it's otherwise too close to tell if one is within that margin. Signs are counted likewise. A percentage is null where the mean size is within the margin. Agreement between methods doesn't show that they're right.", "quantities": [{"quantity": "the share of its energy that the projectile takes away, in %", "methods_and_checks": ["Each value is from one trajectory of a neutral atom into a slab at rest, by Born–Oppenheimer dynamics in VASP in the functional that is named. It hasn't been checked against measurements. The periodic cells are small, which can change what leaves and the damage. Such cells were tested against much larger ones with Ar, on a learned potential. Where either cell lost an atom off its top, both lost as many in about 70%. The counts of broken bonds differed by 28% of their mean. Bonds are judged by distance."], "members": [{"member": "a point 0.1 Å from the highest B atom", "note": "In r²SCAN: The F is reflected, but lacks 0.73 eV along the normal to get away, and so would fall back, which wasn't followed. Nothing else leaves within 595 fs. No bond is left broken or new. Its own record lists a doubt.", "r²SCAN": 0.0}, {"member": "point 1 of an evenly scattered sequence", "note": "In r²SCAN: The F stays, and once relaxed lies 2.4 Å above the host's top, bonded to 1 B (1.43 Å). Nothing leaves within 449 fs. Once relaxed, the slab's remaining atoms are within 0.7 Å of their places, and no bond between them is broken or new.", "r²SCAN": 0.0}]}, {"quantity": "the projectile's greatest depth beneath the host's highest atom, in Å", "methods_and_checks": ["Each value is from one trajectory of a neutral atom into a slab at rest, by Born–Oppenheimer dynamics in VASP in the functional that is named. It hasn't been checked against measurements."], "members": [{"member": "a point 0.1 Å from the highest B atom", "note": "Its own record lists a doubt.", "r²SCAN": -0.82}, {"member": "point 1 of an evenly scattered sequence", "r²SCAN": 0.63}]}, {"quantity": "the greatest kinetic energy of any of the slab's atoms, in eV", "methods_and_checks": ["Each value is from one trajectory of a neutral atom into a slab at rest, by Born–Oppenheimer dynamics in VASP in the functional that is named. It hasn't been checked against measurements."], "members": [{"member": "a point 0.1 Å from the highest B atom", "note": "Its own record lists a doubt.", "r²SCAN": 15.61}, {"member": "point 1 of an evenly scattered sequence", "r²SCAN": 9.99}]}, {"quantity": "the potential energy at the step with the greatest force on the projectile, in eV", "methods_and_checks": ["Single points in VASP on structures from one r²SCAN trajectory for each member, counted from the slab at rest and the projectile far away. All the methods share those structures, and what an impact leaves is partly chance, so their agreement doesn't make a jump between members a trend. No such energy has been checked against a measurement."], "members": [{"member": "a point 0.1 Å from the highest B atom", "note": "Its own record lists a doubt.", "r²SCAN": 14.06, "r²SCAN+rVV10": 13.99, "PBEsol": 13.35, "RPBE": 14.57}, {"member": "point 1 of an evenly scattered sequence", "r²SCAN": 11.99, "r²SCAN+rVV10": 11.9, "PBEsol": 10.99, "RPBE": 12.36}], "agreement": {"margin": 0.2, "all methods": {"on_each_member's_sign": {"agree": 2, "disagree": 0}, "on_each_pair's_order": {"agree": 1, "disagree": 0}}, "r²SCAN+rVV10 against r²SCAN": {"on_each_member's_sign": {"agree": 2, "disagree": 0}, "on_each_pair's_order": {"agree": 1, "disagree": 0}, "mean_difference": -0.08, "mean_absolute_difference_as_percent_of_the_mean_size": 0.6, "mean_absolute_difference_in_changes_between_members_as_percent_of_their_mean_size": 1.0}, "PBEsol against r²SCAN": {"on_each_member's_sign": {"agree": 2, "disagree": 0}, "on_each_pair's_order": {"agree": 1, "disagree": 0}, "mean_difference": -0.855, "mean_absolute_difference_as_percent_of_the_mean_size": 6.6, "mean_absolute_difference_in_changes_between_members_as_percent_of_their_mean_size": 14.0}, "RPBE against r²SCAN": {"on_each_member's_sign": {"agree": 2, "disagree": 0}, "on_each_pair's_order": {"agree": 1, "disagree": 0}, "mean_difference": 0.44, "mean_absolute_difference_as_percent_of_the_mean_size": 3.4, "mean_absolute_difference_in_changes_between_members_as_percent_of_their_mean_size": 6.8}}}]}